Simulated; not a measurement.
{"formula": "ZrZn4", "space_group": "Fm-3m", "property": "Bader charges", "method": {"name": "r²SCAN, with Bader's analysis of the density", "program": "our DFT code", "known_error": "In our tests on over 100 crystals, our DFT code's and VASP's mean charges of an element differed by 0.01 e in the median, and by about 0.3 e at most, in perchlorates, where our DFT code's match a calculation with all the electrons."}, "notes": ["Sites are numbered by element in the order of the structure's list, and are given only where an element's atoms differ by 0.05 e or more.", "A Bader charge is not an oxidation state: in a salt it's usually smaller, and in an alloy it also counts how the atoms share the space.", "Our own script averages the atoms' charges, and gives any maximum of the density on a bond between two like atoms of a non-metal or metalloid to those atoms.", "Electrons between the atoms, as in an electride, count as an atom's unless the density has a maximum there."], "caution": "The crystal's structure or ground state is in some doubt; see the notes after the results.", "values": {"mean_charges_e": {"Zr": 1.41, "Zn": -0.35}, "charges_of_unlike_sites_e": {"Zn1": -1.24, "Zn2": -0.11, "Zn3": -0.28, "Zn4": -0.38, "Zn5": -0.29}, "mean_basin_volumes_Å3": {"Zr": 15.3, "Zn": 15.6}}, "structure": {"cell": {"a": 12.309}, "sites": [["Zr", "24e", 0.2206, 0, 0], ["Zn", "4a", 0, 0, 0], ["Zn", "4b", 0.5, 0.5, 0.5], ["Zn", "24d", 0, 0.25, 0.25], ["Zn", "32f", 0.158, 0.158, 0.158], ["Zn", "32f", 0.3721, 0.3721, 0.3721]], "relaxed_in": "r²SCAN", "starting_structure": "a guess, made by putting other elements into another crystal's structure, and relaxing or resizing it with learned potentials"}, "ground_state": {"method": "r²SCAN", "program": "our DFT code", "energy_above_hull_meV_per_atom": 0, "magnetic_order": "none"}, "notes_on_the_results": {"notes": ["The remaining notes are on the crystal's structure and ground state.", "Learned potentials relaxed some other structures of this formula and put them higher, and DFT didn't calculate them, so one may still be lower."]}, "run_times": {"this_property": ["Our DFT code, r²SCAN single point with Bader charges (30 atoms, 6×6×6 k-mesh): 22 s on 16 vCPUs (AMD EPYC)."]}}